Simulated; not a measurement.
{"material": "Pnma Ba₃GeO(010) on F-43m BN(110)", "family": "junctions of semiconductors and insulators", "design": {"substrate": "BN F-43m", "film": "Ba3GeO", "fit": 1}, "method": "One abrupt interface between two stoichiometric slabs in vacuum, at 0 K, with the film strained to the substrate. Indices are on the axes of each space group's standard setting. Each crystal was relaxed beforehand in r²SCAN+rVV10 in VASP. The learned potential PET-MAD ranked its faces and endings, and with D3 chose the arrangement, and but for magnetic metals and some other magnets set the film's thinning and inner displacements and each slab's far face, which DFT holds as they are. r²SCAN+rVV10 in our DFT code (PAW, 480 eV, dipole correction) relaxed up to 6 Å on each side of the interface, and the same atoms of each slab alone, for up to three pairs of endings. The values are those of the pair with the highest work of separation less the cost of its two cuts, which is the potential's less what the bare slabs gain in DFT. Band edges are those of the unstrained bulk crystals in HSE06, plus any spin–orbit shift from r²SCAN in VASP, lined up by the atoms' potentials in each slab's middle, and followed to the interface along any field there.", "check_against_measurements": {"summary": "The valence offsets were compared with published measurements on 103 pairs, whatever face was measured, and the conduction offsets on 40, many of them derived from measured gaps. They were 0.91 and 0.93 eV off (root mean square). Half of the valence offsets were within 0.38 eV, but 19 missed by over 1 eV, and the worst by 3.9 eV. Sorted afterwards, those with a face that is said to be made neutral by a partly filled plane, or with a warning of a field, did no better than predicting no change, and those with a gap of over 6 eV were about 1.2 eV off. The work and the dipole are unchecked. About a fifth of the library was added after this comparison: most of its magnets, ordered alloys and semimetals, every crystal of over 24 atoms, and those with Pr, Nd or a noble gas.", "properties": {"valence offset": {"bar": "missed, with a mean error in a change of 0.92 eV, against a bar of 0.35 and 1.76 for predicting no change", "least_change_taken_as_resolved": "0.95 eV"}, "conduction offset": {"bar": "missed, with a mean error in a change of 0.70 eV, against a bar of 0.35 and 1.42 for predicting no change", "least_change_taken_as_resolved": "0.95 eV"}}}, "known_limit": "Our DFT code often warns that a k-mesh, which is shifted off Γ, lacks the crystal's symmetry. For 107 bulk crystals with that warning, the HSE06 gaps were within 0.1 eV of VASP's. Its effect on the slabs is untested.", "warnings": ["Nothing tests how far the two crystals would react in time, or whether this interface could be grown. Other faces, endings or oxygen contents can give very different values."], "caution": "Some of these results are doubtful; see the notes after them.", "substrate": {"formula": "BN", "space_group": "F-43m", "lattice_lengths_A": [3.611, 3.611, 3.611], "face": "(110)", "cells_in_the_ending": 1, "outer_planes_before_relaxing": "BN, BN at 1.3 Å, BN at 2.6 Å", "on_the_relaxed_bare_face": "each element's outermost atom lies at a depth of 0.0 Å for N and 0.2 Å for B", "hse06_gap_eV": 5.79, "r2scan_rvv10_gap_without_spin_orbit_coupling_eV": 4.96, "spin_orbit_coupling_included": false, "bare_ionisation_energy_eV": 7.99, "bare_electron_affinity_eV": 2.2}, "film": {"formula": "Ba3GeO", "space_group": "Pnma", "lattice_lengths_A": [7.586, 10.701, 7.507], "face": "(010)", "cells_in_the_ending": 1, "outer_planes_before_relaxing": "O, Ba₂ at 0.4 Å, Ba₂Ge₂ at 2.7 Å (the cut goes through a plane of O₂, and leaves it partly filled, with O)", "on_the_relaxed_bare_face": "each element's outermost atom lies at a depth of 0.0 Å for O, 0.1 Å for Ba and 2.4 Å for Ge", "note": "The lattice lengths are the unstrained crystal's, and the bare levels the strained film's.", "hse06_gap_eV": 0.58, "r2scan_rvv10_gap_without_spin_orbit_coupling_eV": 0.47, "spin_orbit_coupling_included": true, "bare_ionisation_energy_eV": 1.92, "bare_electron_affinity_eV": 1.34}, "fit": "1 cell of Ba₃GeO(010) on 6 of BN(110), with [001] along [001], in 55.3 Å² and 182 atoms; the film is strained by +1.0% and −3.8% in the plane and +1.3% along its normal", "values": {"valence_offset_eV": 3.73, "conduction_offset_eV": -1.48, "work_of_separation_J_per_m2": 1.12, "shortest_distance_across_A": 1.41, "interface_dipole_eV": -2.34, "alignment": "straddling (type I), with the lower conduction edge in Ba₃GeO and the higher valence edge in Ba₃GeO"}, "standard_errors": {}, "definitions": {"valence_offset_eV": "The film's valence edge less the substrate's.", "conduction_offset_eV": "The film's conduction edge less the substrate's.", "work_of_separation_J_per_m2": "The energy to part the interface into two relaxed slabs, with the film still strained.", "shortest_distance_across_A": "The shortest distance between an atom of the substrate and one of the film.", "interface_dipole_eV": "How far joining raises the film's levels against the substrate's, from where a common vacuum level puts them."}, "search": ["the learned potential PET-MAD, with D3's dispersion, relaxed 32 placings, and has a work of separation of 1.27 J/m² for this one", "BN ends, before relaxing and in one cell of its face, in BN, BN at 1.3 Å, BN at 2.6 Å", "Ba₃GeO ends, before relaxing and in one cell of its face, in O, Ba₂ at 0.4 Å, Ba₂Ge₂ at 2.7 Å (the cut goes through a plane of O₂, and leaves it partly filled, with O)"], "other_endings": [], "bonding": "shortest distance across 1.41 Å (O–B, the film's atom first); contacts within 1.17 times their covalent radii and 0.7 Å of both atoms' shortest: O–B 1.8 per nm² at 1.41 Å, Ba–N 7.2 per nm² at 2.70–3.32 Å, Ba–B 5.4 per nm² at 3.04–3.32 Å", "structure": {"cell_A": [[0.0, 7.221, 0.0], [-7.659, 0.0, 0.0], [0.0, 0.0, 56.0]], "symbols": "B N B N B N B N B N B N B N B N B N B N B N B N B N B N B N B N B N B N B N B N B N B N B N B N B N B N B N B N B N B N B N B N B N B N B N B N B N B N B N B N B N B N B N B N B N B N B N B N B N B N B N B N B N B N B N B N B N B N B N B N B N B N B N B N B N B N O Ba Ba Ba Ba Ge Ge Ba Ba O O Ba Ba Ba Ba Ge Ge Ba Ba O O Ba Ba Ba Ba Ge Ge Ba Ba O O Ba Ba Ba Ba Ge Ge Ba Ba O O Ba Ba Ba Ba Ge Ge Ba Ba O", "substrate_atoms": 132, "positions_from_the_learned_potential_A": [[-5.11, 3.42, 7.58], [-3.83, 2.76, 7.37], [-3.83, 1.8, 8.59], [-5.11, 0.92, 8.61], [-5.11, 7.22, 9.93], [-3.83, 2.71, 9.91], [-3.83, 1.81, 11.18], [-5.11, 0.9, 11.18], [-5.11, 3.61, 12.46], [-3.83, 2.71, 12.46], [-3.83, 1.81, 13.73], [-5.11, 0.9, 13.73], [-5.11, 0.0, 15.01], [-3.83, 2.71, 15.01], [-3.83, 1.81, 16.29], [-5.11, 0.9, 16.29], [-5.1, 7.22, 17.52], [-3.83, 2.71, 17.57], [-3.81, 1.8, 18.85], [-5.1, 0.93, 18.88], [-5.1, 6.99, 19.84], [-3.84, 2.82, 20.13], [-5.11, 7.03, 7.58], [-3.83, 6.38, 7.37], [-3.83, 5.41, 8.59], [-5.11, 4.53, 8.61], [-5.11, 3.61, 9.93], [-3.83, 6.32, 9.91], [-3.83, 5.42, 11.18], [-5.11, 4.51, 11.18], [-5.11, 7.22, 12.46], [-3.83, 6.32, 12.46], [-3.83, 5.42, 13.73], [-5.11, 4.51, 13.73], [-5.11, 3.61, 15.01], [-3.83, 6.32, 15.01], [-3.83, 5.42, 16.29], [-5.11, 4.51, 16.29], [-5.1, 3.6, 17.52], [-3.83, 6.33, 17.57], [-3.83, 5.44, 18.86], [-5.11, 4.54, 18.84], [-5.11, 3.48, 19.85], [-3.85, 6.33, 20.12], [-2.55, 3.42, 7.58], [-1.28, 2.76, 7.37], [-1.28, 1.8, 8.59], [-2.55, 0.92, 8.61], [-2.55, 7.22, 9.93], [-1.28, 2.71, 9.91], [-1.28, 1.81, 11.18], [-2.55, 0.9, 11.18], [-2.55, 3.61, 12.46], [-1.28, 2.71, 12.46], [-1.28, 1.81, 13.73], [-2.55, 0.9, 13.73], [-2.55, 0.0, 15.01], [-1.28, 2.71, 15.01], [-1.28, 1.81, 16.29], [-2.55, 0.9, 16.29], [-2.55, 0.02, 17.58], [-1.28, 2.71, 17.56], [-1.29, 1.8, 18.85], [-2.55, 0.93, 18.89], [-2.54, 7.14, 20.27], [-1.27, 2.83, 20.11], [-2.55, 7.03, 7.58], [-1.28, 6.38, 7.37], [-1.28, 5.41, 8.59], [-2.55, 4.53, 8.61], [-2.55, 3.61, 9.93], [-1.28, 6.32, 9.91], [-1.28, 5.42, 11.18], [-2.55, 4.51, 11.18], [-2.55, 7.22, 12.46], [-1.28, 6.32, 12.46], [-1.28, 5.42, 13.73], [-2.55, 4.51, 13.73], [-2.55, 3.61, 15.01], [-1.28, 6.32, 15.01], [-1.28, 5.42, 16.29], [-2.55, 4.51, 16.29], [-2.55, 3.61, 17.53], [-1.28, 6.33, 17.57], [-1.28, 5.44, 18.86], [-2.56, 4.55, 18.85], [-2.56, 3.47, 19.85], [-1.25, 6.32, 20.12], [-0.0, 3.42, 7.58], [-6.38, 2.76, 7.37], [-6.38, 1.8, 8.59], [-0.0, 0.92, 8.61], [-7.66, 7.22, 9.93], [-6.38, 2.71, 9.91], [-6.38, 1.81, 11.18], [-7.66, 0.9, 11.18], [0.0, 3.61, 12.46], [-6.38, 2.71, 12.46], [-6.38, 1.81, 13.73], [-7.66, 0.9, 13.73], [-7.66, 0.0, 15.01], [-6.38, 2.71, 15.01], [-6.38, 1.81, 16.29], [0.0, 0.9, 16.29], [-0.0, 7.22, 17.53], [-6.38, 2.7, 17.57], [-6.38, 1.79, 18.85], [-0.01, 0.93, 18.89], [-0.0, 7.0, 19.87], [-6.38, 2.81, 20.17], [-0.0, 7.03, 7.58], [-6.38, 6.38, 7.37], [-6.38, 5.41, 8.59], [-0.0, 4.53, 8.61], [-7.66, 3.61, 9.93], [-6.38, 6.32, 9.91], [-6.38, 5.42, 11.18], [-7.66, 4.51, 11.18], [0.0, 7.22, 12.46], [-6.38, 6.32, 12.46], [-6.38, 5.42, 13.73], [-7.66, 4.51, 13.73], [-7.66, 3.61, 15.01], [-6.38, 6.32, 15.01], [-6.38, 5.42, 16.29], [0.0, 4.51, 16.29], [-0.0, 3.6, 17.52], [-6.38, 6.33, 17.56], [-6.38, 5.41, 18.83], [-7.65, 4.54, 18.83], [-7.65, 3.48, 19.84], [-6.38, 6.36, 20.09], [-2.63, 0.14, 48.63], [-0.95, 1.71, 48.48], [-4.67, 1.16, 48.58], [-6.18, 4.01, 46.23], [-2.37, 6.25, 46.42], [-2.91, 3.07, 46.26], [-6.65, 7.18, 46.21], [-4.71, 1.29, 43.99], [-0.91, 1.81, 44.03], [-6.34, 3.45, 43.66], [-2.51, 6.95, 43.55], [-0.29, 5.48, 43.16], [-4.12, 4.92, 43.15], [-6.47, 2.91, 40.86], [-2.61, 0.28, 40.86], [-2.21, 3.49, 40.86], [-6.05, 6.91, 40.86], [-4.11, 4.92, 38.57], [-0.29, 5.48, 38.56], [-2.5, 7.01, 38.15], [-6.33, 3.4, 38.15], [-0.88, 1.88, 37.72], [-4.71, 1.31, 37.74], [-6.19, 3.89, 35.44], [-2.38, 6.52, 35.44], [-2.79, 3.31, 35.44], [-6.6, 7.11, 35.44], [-4.71, 1.31, 33.14], [-0.89, 1.88, 33.15], [-6.33, 3.4, 32.73], [-2.5, 7.01, 32.73], [-0.29, 5.48, 32.32], [-4.12, 4.92, 32.31], [-6.47, 2.91, 30.02], [-2.61, 0.28, 30.02], [-2.21, 3.49, 30.02], [-6.05, 6.91, 30.02], [-4.11, 4.92, 27.73], [-0.29, 5.48, 27.72], [-2.5, 7.0, 27.54], [-6.32, 3.42, 27.26], [-0.9, 1.72, 26.83], [-4.66, 1.21, 26.84], [-6.12, 3.99, 24.74], [-2.23, 6.01, 23.52], [-2.91, 3.13, 24.71], [-6.68, 7.09, 24.72], [-4.72, 1.4, 22.31], [-0.78, 1.95, 22.55], [-2.53, 0.57, 21.56]], "relaxed_positions_A": [[-5.11, 3.42, 7.58], [-3.83, 2.76, 7.37], [-3.83, 1.8, 8.59], [-5.11, 0.92, 8.61], [-5.11, 7.22, 9.93], [-3.83, 2.71, 9.91], [-3.83, 1.81, 11.18], [-5.11, 0.9, 11.18], [-5.11, 3.61, 12.46], [-3.83, 2.71, 12.46], [-3.83, 1.81, 13.73], [-5.11, 0.9, 13.73], [-5.11, 0.0, 15.01], [-3.83, 2.71, 15.01], [-3.83, 1.81, 16.29], [-5.11, 0.9, 16.29], [-5.1, 7.21, 17.54], [-3.83, 2.7, 17.56], [-3.8, 1.77, 18.88], [-5.1, 0.91, 18.89], [-5.1, 6.97, 19.88], [-3.84, 2.8, 20.12], [-5.11, 7.03, 7.58], [-3.83, 6.38, 7.37], [-3.83, 5.41, 8.59], [-5.11, 4.53, 8.61], [-5.11, 3.61, 9.93], [-3.83, 6.32, 9.91], [-3.83, 5.42, 11.18], [-5.11, 4.51, 11.18], [-5.11, 7.22, 12.46], [-3.83, 6.32, 12.46], [-3.83, 5.42, 13.73], [-5.11, 4.51, 13.73], [-5.11, 3.61, 15.01], [-3.83, 6.32, 15.01], [-3.83, 5.42, 16.29], [-5.11, 4.51, 16.29], [-5.1, 3.6, 17.54], [-3.83, 6.32, 17.56], [-3.82, 5.42, 18.88], [-5.11, 4.53, 18.83], [-5.1, 3.47, 19.86], [-3.87, 6.29, 20.14], [-2.55, 3.42, 7.58], [-1.28, 2.76, 7.37], [-1.28, 1.8, 8.59], [-2.55, 0.92, 8.61], [-2.55, 7.22, 9.93], [-1.28, 2.71, 9.91], [-1.28, 1.81, 11.18], [-2.55, 0.9, 11.18], [-2.55, 3.61, 12.46], [-1.28, 2.71, 12.46], [-1.28, 1.81, 13.73], [-2.55, 0.9, 13.73], [-2.55, 0.0, 15.01], [-1.28, 2.71, 15.01], [-1.28, 1.81, 16.29], [-2.55, 0.9, 16.29], [-2.55, 0.02, 17.6], [-1.27, 2.71, 17.55], [-1.31, 1.78, 18.88], [-2.55, 0.93, 18.87], [-2.55, 7.01, 20.42], [-1.27, 2.81, 20.11], [-2.55, 7.03, 7.58], [-1.28, 6.38, 7.37], [-1.28, 5.41, 8.59], [-2.55, 4.53, 8.61], [-2.55, 3.61, 9.93], [-1.28, 6.32, 9.91], [-1.28, 5.42, 11.18], [-2.55, 4.51, 11.18], [-2.55, 7.22, 12.46], [-1.28, 6.32, 12.46], [-1.28, 5.42, 13.73], [-2.55, 4.51, 13.73], [-2.55, 3.61, 15.01], [-1.28, 6.32, 15.01], [-1.28, 5.42, 16.29], [-2.55, 4.51, 16.29], [-2.56, 3.6, 17.54], [-1.28, 6.32, 17.56], [-1.28, 5.42, 18.88], [-2.56, 4.53, 18.85], [-2.56, 3.47, 19.89], [-1.24, 6.28, 20.13], [-0.0, 3.42, 7.58], [-6.38, 2.76, 7.37], [-6.38, 1.8, 8.59], [-0.0, 0.92, 8.61], [-7.66, 7.22, 9.93], [-6.38, 2.71, 9.91], [-6.38, 1.81, 11.18], [-7.66, 0.9, 11.18], [0.0, 3.61, 12.46], [-6.38, 2.71, 12.46], [-6.38, 1.81, 13.73], [-7.66, 0.9, 13.73], [-7.66, 0.0, 15.01], [-6.38, 2.71, 15.01], [-6.38, 1.81, 16.29], [0.0, 0.9, 16.29], [-0.01, 7.21, 17.55], [-6.38, 2.69, 17.57], [-6.38, 1.78, 18.89], [-0.01, 0.91, 18.89], [-0.01, 6.97, 19.9], [-6.38, 2.8, 20.16], [-0.0, 7.03, 7.58], [-6.38, 6.38, 7.37], [-6.38, 5.41, 8.59], [-0.0, 4.53, 8.61], [-7.66, 3.61, 9.93], [-6.38, 6.32, 9.91], [-6.38, 5.42, 11.18], [-7.66, 4.51, 11.18], [0.0, 7.22, 12.46], [-6.38, 6.32, 12.46], [-6.38, 5.42, 13.73], [-7.66, 4.51, 13.73], [-7.66, 3.61, 15.01], [-6.38, 6.32, 15.01], [-6.38, 5.42, 16.29], [0.0, 4.51, 16.29], [0.0, 3.59, 17.53], [-6.38, 6.32, 17.55], [-6.38, 5.4, 18.85], [-7.65, 4.52, 18.82], [-7.66, 3.47, 19.85], [-6.38, 6.33, 20.1], [-2.64, 0.23, 48.67], [-0.96, 1.79, 48.51], [-4.68, 1.25, 48.61], [-6.19, 4.09, 46.27], [-2.38, 6.33, 46.45], [-2.92, 3.16, 46.29], [-6.67, 7.27, 46.24], [-4.72, 1.38, 44.02], [-0.92, 1.9, 44.06], [-6.35, 3.54, 43.69], [-2.52, 7.04, 43.58], [-0.3, 5.57, 43.19], [-4.13, 5.01, 43.18], [-6.48, 2.99, 40.89], [-2.63, 0.37, 40.89], [-2.22, 3.57, 40.89], [-6.07, 6.99, 40.89], [-4.13, 5.0, 38.6], [-0.3, 5.57, 38.59], [-2.51, 7.1, 38.18], [-6.34, 3.48, 38.18], [-0.89, 1.96, 37.75], [-4.72, 1.4, 37.77], [-6.2, 3.98, 35.47], [-2.39, 6.6, 35.47], [-2.81, 3.39, 35.47], [-6.62, 7.2, 35.47], [-4.72, 1.4, 33.17], [-0.9, 1.96, 33.18], [-6.34, 3.48, 32.76], [-2.51, 7.1, 32.76], [-0.3, 5.57, 32.35], [-4.13, 5.01, 32.34], [-6.48, 2.99, 30.05], [-2.63, 0.37, 30.05], [-2.22, 3.57, 30.05], [-6.07, 6.99, 30.05], [-4.13, 5.0, 27.76], [-0.3, 5.57, 27.75], [-2.52, 7.0, 27.25], [-6.35, 3.55, 27.24], [-0.9, 1.88, 26.92], [-4.69, 1.38, 26.93], [-6.21, 4.13, 24.7], [-2.39, 6.34, 24.4], [-2.88, 3.2, 24.66], [-6.63, 7.25, 24.78], [-4.69, 1.38, 22.41], [-0.79, 1.9, 22.6], [-2.53, 0.45, 21.66]], "largest_force_eV_per_A": 0.194}, "notes_on_the_results": {"warnings": ["Alone, the slab of Ba₃GeO has states deep in its gap, as a face that isn't fully reconstructed does. Its bare levels, the dipole and the work may therefore be far from a real surface's, and so may the line-up where the crystals hardly bond."]}, "run_times": ["structure search with the learned potential PET-MAD and D3 (182 atoms): 461 s on 16 vCPUs (Intel Xeon).", "r²SCAN+rVV10 potentials and edges of a bulk crystal in our DFT code, 2 runs (2 to 20 atoms): 5 to 20 s each on 16 vCPUs (AMD EPYC, Intel Xeon).", "HSE06 band edges of a bulk crystal in our DFT code (2 atoms): 6 s on 16 vCPUs (AMD EPYC).", "HSE06 band edges of a bulk crystal in our DFT code (20 atoms): 7 s on 60 vCPUs (AMD EPYC).", "r²SCAN+rVV10 relaxation of a slab in our DFT code, 3 runs (50 to 182 atoms): 41 to 884 s each on 16 vCPUs (AMD EPYC, Intel Xeon).", "r²SCAN+rVV10 single point of a slab in our DFT code, 2 runs (132 to 182 atoms): 38 to 246 s each on 16 vCPUs (AMD EPYC, Intel Xeon).", "r²SCAN+rVV10 single point of a slab in our DFT code (50 atoms): 119 s on 16 vCPUs (AMD EPYC)."]}